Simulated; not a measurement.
{"formula": "In3O2F5", "space_group": "Pnma", "property": "elastic stiffness", "method": {"name": "r²SCAN, from the stresses under strains of about 1% with the atoms relaxed, at 0 K", "program": "dft", "known_error": "In our tests of r²SCAN on semiconductors and insulators without moments, the bulk modulus was typically 6% from the measured one (167 crystals), and the shear modulus 4%, mostly too high (57)."}, "notes": ["The constants are the independent ones, in Voigt's notation, with x along a and y in the plane of a and b.", "The first three moduli are a polycrystal's, as Hill's means of Reuss's and Voigt's bounds, and they give the sound speeds and the Debye temperature. The hydrostatic bulk modulus is a single crystal's, in the limit of zero pressure. The minimum conductivity is Cahill's estimate of what vibrations alone would carry in the same solid fully disordered, at high temperature, and isn't the crystal's.", "An elastically stable crystal can still have unstable vibrations.", "The remaining notes are on the crystal's structure and ground state.", "The gap of an oxide of Zn, Cd, In or tetravalent Sn in r²SCAN is often half the real one."], "values": {"bulk_modulus_GPa": 123, "shear_modulus_GPa": 53.9, "young_modulus_GPa": 141, "poisson_ratio": 0.31, "elastically_stable": true, "elastic_constants_GPa": {"C11": 246, "C12": 78.9, "C13": 102, "C22": 172, "C23": 76.9, "C33": 196, "C44": 35.4, "C55": 75.2, "C66": 49.9}, "density_g_per_cm3": 6.7, "hydrostatic_bulk_modulus_GPa": 121, "bulk_modulus_bounds_GPa": [121, 125], "shear_modulus_bounds_GPa": [52.0, 55.9], "universal_anisotropy_index": 0.41, "bulk_over_shear_modulus": 2.29, "young_moduli_along_x_y_z_GPa": [182, 134, 141], "linear_compressibilities_along_x_y_z_per_TPa": [1.73, 3.82, 2.7], "longitudinal_sound_speed_km_per_s": 5.4, "transverse_sound_speed_km_per_s": 2.84, "mean_sound_speed_km_per_s": 3.17, "debye_temperature_K": 416, "minimum_lattice_thermal_conductivity_W_per_m_K": 1.2}, "structure": {"cell": {"a": 5.444, "b": 16.802, "c": 5.109}, "sites": [["In", "4c", 0.2317, 0.25, 0.0481], ["In", "8d", 0.1665, 0.0961, 0.4598], ["O", "8d", 0.0443, 0.6682, 0.7979], ["F", "4c", 0.0937, 0.25, 0.6574], ["F", "8d", 0.1238, 0.5132, 0.7107], ["F", "8d", 0.1657, 0.6214, 0.3194]], "relaxed_in": "r²SCAN", "starting_structure": "a guess, made by putting other elements into another crystal's structure, and relaxing or resizing it with learned potentials"}, "ground_state": {"method": "r²SCAN", "program": "dft", "energy_above_hull_meV_per_atom": 9, "magnetic_order": "none"}, "run_times": {"this_property": ["r²SCAN relaxation in a fixed cell for the elastic constants, 7 runs (40 atoms, 50 k-points): from 12 s (3 steps) to 82 s (6 steps) on 16 vCPUs, summing to 4.9 min."]}}